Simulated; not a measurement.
{"formula": "GdAg2O4", "space_group": "C2/c", "property": "Bader charges", "method": {"name": "r²SCAN, with Bader's analysis of the density", "program": "our DFT code", "known_error": "In our tests on over 100 crystals, our DFT code's and VASP's mean charges of an element differed by 0.01 e in the median, and by about 0.3 e at most, in perchlorates, where our DFT code's match a calculation with all the electrons."}, "notes": ["Sites are numbered by element in the order of the structure's list, and are given only where an element's atoms differ by 0.05 e or more.", "A Bader charge is not an oxidation state: in a salt it's usually smaller, and in an alloy it also counts how the atoms share the space.", "Our own script averages the atoms' charges, and gives any maximum of the density on a bond between two like atoms of a non-metal or metalloid to those atoms.", "The remaining notes are on the crystal's structure and ground state.", "r²SCAN can choose the wrong magnetic order, or give one to a crystal that really has none."], "caution": "The crystal's structure or ground state is in some doubt; see the notes after the results.", "values": {"mean_charges_e": {"Ag": 1.01, "Gd": 2.22, "O": -1.06}, "charges_of_unlike_sites_e": {"Ag1": 0.93, "Ag2": 1.1}, "mean_basin_volumes_Å3": {"Ag": 14.3, "Gd": 14.0, "O": 11.9}}, "structure": {"cell": {"a": 8.245, "b": 10.126, "c": 5.911, "beta": 133.16}, "sites": [["Ag", "4a", 0, 0, 0], ["Ag", "4c", 0.25, 0.25, 0], ["Gd", "4e", 0, 0.3753, 0.25], ["O", "8f", 0.1663, 0.1832, 0.2274], ["O", "8f", 0.1882, 0.4282, 0.0812]], "relaxed_in": "r²SCAN", "starting_structure": "a guess, made by putting other elements into another crystal's structure, and relaxing or resizing it with learned potentials"}, "ground_state": {"method": "r²SCAN", "program": "our DFT code", "energy_above_hull_meV_per_atom": 0, "magnetic_order": "antiferromagnetic", "kind_of_order_is_decided_in_this_method": false}, "notes_on_the_results": {"notes": ["The remaining notes are on the crystal's structure and ground state.", "The magnetic order is undecided, since the lowest states are too close to rank with confidence.", "The gap depends on the order: in r²SCAN and on the same k-points, another state, with a net moment of 7.0 μB per formula unit, has a gap that is 0.08 eV narrower.", "Without a U, the gap in r²SCAN of a compound with moments on an open d shell can be several times too narrow."]}, "run_times": {"this_property": ["Our DFT code, r²SCAN single point with Bader charges (28 atoms, 112 k-points, spin-polarised): 84 s on 16 vCPUs (AMD EPYC)."]}}